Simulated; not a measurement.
{"film": "amorphous In–Nb oxide (In:Nb = 5:1)", "defect": "an oxygen vacancy", "series": "Oxygen vacancies in amorphous In–Nb oxide (In:Nb = 5:1), from site to site", "method": "Plane-wave PAW DFT in our DFT code, at the one k-point (¼, ¼, ¼) and at the film's own fixed lattice. r²SCAN found the structures, with the middle of a smooth cutoff at 330 eV in the searches and then at 540 eV. HSE06, DD-PBE0 and HISS are single points at those structures, at 510 eV. DD-PBE0 has 1/ε∞ = 0.242 of exact exchange, by the film's calculated ε∞, and HISS is a double range-separated hybrid. An even number of electrons was relaxed without spin, and then tested for a lower magnetic state in r²SCAN, but in the hybrids' single points only at saddles with a narrow gap, and where Nb has about a fifth or more of r²SCAN's highest filled level. \"HSE06, relaxed\" is no single point, but has each structure converged again in HSE06. At each charge DFT relaxed starting structures about the site, and for a full shell that stayed there a learned potential proposed more. The lowest form at the site was taken, which needn't be the lowest in the cell. Where hops were searched, it then settled, step by step, into any lower minimum that it reaches with its electrons kept, either over less than 0.2 eV or, if that minimum is no hop away, by a way no higher than its lowest hop. Values are for the settled form unless they say otherwise. No search was made for single electrons on one or two Nb ions, which r²SCAN may not hold. A vacancy lies at that O site of the perfect film which is left over when all O are matched to those by the least movement, so it can move while trapped electrons stay on some of the same metals. An ionised one often settles at another site, and its main level then includes that move. Annealing, which wasn't done, would let an ionised one find lower sites and the glass close up further about it, and so raise its levels. Where no other start held two electrons, some moved metals or an O by 1 to 3 Å to make room for them, and how fast such a form arises is unknown. A hop moves an O or H by over 1.5 Å to another site, or changes what an H is bonded to. It keeps any trapped electrons at every minimum and saddle on its way, and in r²SCAN has a barrier back of at least 0.15 eV. Its barrier is r²SCAN's highest saddle over the start, with no zero-point energy or correction for images. Where it has several, those within 0.1 eV of that one were tested too, and some lower ones, as where its prefactor is large. Its rate adds the waiting time over any of them that lengthens the wait by a quarter or more in some method. An untested one may still be the slowest. A rate is along that one way, and counts no time in any minimum but the start. A hop's end may fall further. A single hop may be undone, so these aren't the activation energies of diffusion. Climbing-image nudged elastic bands (NEBs) ran towards the likeliest neighbouring minima. A saddle was sought at each hump, and any that converged was relaxed down both sides, until saddles, or NEBs with no hump, joined the two ends, or a few rounds had run. The lowest hops found are given, with each sort of end in turn. Rates are from harmonic transition-state theory with quantum modes and no thermal expansion, times Skodje and Truhlar's tunnelling factor for a parabolic barrier. A prefactor is one saddle's rate divided by exp(−barrier/kT), so it includes the zero-point energy, which the barrier leaves out. Every method's rate has r²SCAN's prefactor, in which any other mode within 15 cm⁻¹ of zero counts as 15. The modes are the whole cell's, at the lower cutoff. Structures and charges are r²SCAN's. A metal counts as bonded to O and to H within 2.65 and 2.45 Å for In and 2.65 and 2.35 Å for Nb. A bond to O is broken or made if it passes that by 0.15 Å on both sides. Coordinates are in Å from the O, the vacant site, the H or the middle of two H.", "film's_making": "The film is modelled by 6 cubic and periodic cells of 160 atoms, with no surface and no hydrogen of their own. They're fully oxidised (In at +3, Nb at +5), so no cation dopes them, and they have no carriers. A learned potential cooled each from a melt, at 30 K/ps from 1,900 to 700 K, at no pressure. Its cations began mixed at random, and cells so small can't show whether they would separate. r²SCAN relaxed the cells to zero pressure, though a cube keeps a shear stress, mostly of 1 to 2 GPa, and aged them: it put a vacancy (neutral, and +2) or a proton at each O, or a hydride beside each metal atom, relaxed, undid that and relaxed again, and kept forms that were over 0.04 eV lower with no O–O or metal–metal bond. A wider search can still find lower ones. A sputtered or ALD film isn't made so, and its structure may differ.", "known_errors": "A random sample of defects was repeated, across some tens of amorphous oxides of In or Sn with various other cations. At the same structures, 55 r²SCAN barriers differed in VASP by 0.04 eV (root mean square; 5% of their mean). Against the RPA at the same structures, 227 barriers differed by 14% of their mean in r²SCAN, 8% in HSE06, 7% in DD-PBE0 and 18% in HISS (root mean squares). On average r²SCAN's were 7% lower, and HISS's 7% higher. The following tests are of the same methods in amorphous In–Ga–Zn oxides, and not in this film. At 34 sites r²SCAN's search was repeated with twice the effort and another seed. Of their 50 lowest barriers, 37 stayed within 0.05 eV. The rest moved by a median of 24%, and three several-fold, mostly as the defect began in another form. At the full cutoff and with opposite finite differences, 12 hops' r²SCAN prefactors moved by 0.08 of a decade (root mean square; 20%), but the harmonic approximation itself wasn't tested. Converged again in cells eight times as large, in r²SCAN at the lower cutoff, 61 barriers moved by 0.10 eV (root mean square; 12% of their mean), and most where the defect rearranges the film widely. Nine more had saddles whose filled level lay over r²SCAN's conduction edge or within 0.3 eV of it, and at least four of those ionised. Even with their electrons kept at the defect, the nine fell by 25% on average (17% in HSE06 at those structures), and two by over 75%. ", "lab_check": "Nothing that this method gives for defects in this film has been checked against measurements. Against six measured amorphous oxides with Sn or Mg, HSE06's gaps were on average 31% too narrow, and HISS's and DD-PBE0's 12 and 15% off (root mean squares). What follows is of the same method in oxides of In, Ga and Zn alone. We found no measured barrier or rate that is known to be this defect's, so these values are unchecked. Models of films' anneals and transistors' drift that were built on like calculations have missed their tests against measurements.", "cell": {"atoms": "In50 Nb10 O100", "side_Å": 12.85, "film's_density_g/cm³": 6.45}, "site": "cell 4, site 93 (InNb), an O that was chosen at random, apart from its cell's others", "charges": [{"charge": "+2", "start": {"vacant_O_site_in_the_perfect_film": {"its_metals_(and_how_many_O_each_has)": "Nb at 1.79 Å (6 O), In at 2.17 Å (6 O)", "Bader_charge_e": -1.1, "electron's_potential_energy_over_the_mean_at_O_eV": -0.13}}, "search": "13 relaxations at neighbouring places, 13 NEBs and 11 saddles", "hops": [{"hop": "the vacancy moves", "saddles_on_the_way": 1, "film's_change": {"furthest_move": "O by 2.15 Å", "move_over_0.5_Å": "3 O, 1 Nb and 2 In", "bonds_broken": "3 In–O", "bonds_made": "3 In–O"}, "saddle": {"its_unstable_mode_moves_most": "O", "moving_O's_metals": "Nb at 1.80 Å (5 O)", "atoms_within_3.5_Å_of_the_moving_O_xyz": "O 0.00 0.00 0.00; Nb 0.99 1.49 0.23; O -0.46 2.66 -0.56; O 2.10 0.96 1.67; In -0.34 -0.61 -2.77; O -2.19 -0.02 -1.97; Nb -0.68 -2.01 2.15; O -1.08 -2.77 0.54; In -3.01 -0.30 -0.03; O 2.15 1.81 -1.24; O -0.05 -0.39 3.16; O -2.40 -0.74 1.99; O 1.21 -2.51 1.96; O -0.04 1.49 -3.10", "imaginary_wavenumber_cm⁻¹": 79}, "end": {"metals_about_the_emptied_site": "In2Nb"}, "end_over_the_start_eV": {"r²SCAN": 0.11, "HSE06": -0.03, "DD-PBE0": -0.02, "HISS": -0.06, "HSE06, relaxed": -0.04}, "barrier_eV": {"r²SCAN": 0.28, "HSE06": 0.14, "DD-PBE0": 0.15, "HISS": 0.07, "HSE06, relaxed": 0.14}, "barrier's_range_across_methods": {"eV": 0.2, "percent_of_their_mean": 129}, "zero-point_change_eV": 0.03, "rates": {"100 °C": {"prefactor_THz": 1.5, "log10_of_the_rate_per_second": {"r²SCAN": 8.5, "HSE06": 10.3, "DD-PBE0": 10.2, "HISS": 11.2, "HSE06, relaxed": 10.3}, "range_in_decades": 2.7}, "250 °C": {"prefactor_THz": 1.8, "log10_of_the_rate_per_second": {"r²SCAN": 9.6, "HSE06": 10.9, "DD-PBE0": 10.8, "HSE06, relaxed": 10.9}, "range_in_decades": 1.3}, "400 °C": {"prefactor_THz": 2.0, "log10_of_the_rate_per_second": {"r²SCAN": 10.2, "HSE06": 11.3, "DD-PBE0": 11.2, "HSE06, relaxed": 11.3}, "range_in_decades": 1.0}}, "notes": ["No rate is given where the highest saddle counted, with its zero-point energy, is under 2kT, or where it would pass kT/h, as the theory then fails."]}, {"hop": "the vacancy moves", "saddles_on_the_way": 1, "film's_change": {"furthest_move": "O by 2.85 Å", "move_over_0.5_Å": "4 O, 1 Nb and 1 In", "bonds_broken": "6 In–O and 2 Nb–O", "bonds_made": "3 In–O and 3 Nb–O"}, "saddle": {"its_unstable_mode_moves_most": "O", "moving_O's_metals": "Nb at 1.88 Å (5 O), In at 2.19 Å (6 O)", "atoms_within_3.5_Å_of_the_moving_O_xyz": "O 0.00 0.00 0.00; Nb 0.66 -1.46 0.97; In -0.95 0.24 -1.96; O -1.56 -1.78 1.24; O 0.77 -1.15 -2.29; Nb -0.03 2.59 1.17; O 2.53 -0.92 0.95; O -1.63 1.71 1.74; O 0.35 -1.24 2.78; O 1.22 1.76 2.26; O 1.20 2.85 -0.39; O -2.84 0.94 -1.18; O -0.79 2.42 -2.35", "imaginary_wavenumber_cm⁻¹": 75}, "end": {"metals_about_the_emptied_site": "In4"}, "end_over_the_start_eV": {"r²SCAN": 0.14, "HSE06": 0.31, "DD-PBE0": 0.29, "HISS": 0.41, "HSE06, relaxed": 0.29}, "barrier_eV": {"r²SCAN": 0.92, "HSE06": 1.01, "DD-PBE0": 1.0, "HISS": 1.16, "HSE06, relaxed": 0.98}, "barrier's_range_across_methods": {"eV": 0.24, "percent_of_their_mean": 23}, "zero-point_change_eV": -0.03, "rates": {"100 °C": {"prefactor_THz": 17.0, "log10_of_the_rate_per_second": {"r²SCAN": 0.7, "HSE06": -0.4, "DD-PBE0": -0.3, "HISS": -2.4, "HSE06, relaxed": -0.1}, "range_in_decades": 3.2}, "250 °C": {"prefactor_THz": 15.0, "log10_of_the_rate_per_second": {"r²SCAN": 4.3, "HSE06": 3.5, "DD-PBE0": 3.5, "HISS": 2.0, "HSE06, relaxed": 3.7}, "range_in_decades": 2.3}, "400 °C": {"prefactor_THz": 14.0, "log10_of_the_rate_per_second": {"r²SCAN": 6.2, "HSE06": 5.6, "DD-PBE0": 5.6, "HISS": 4.5, "HSE06, relaxed": 5.8}, "range_in_decades": 1.8}}}, {"hop": "the vacancy moves", "saddles_on_the_way": 1, "film's_change": {"furthest_move": "O by 2.81 Å", "move_over_0.5_Å": "5 O, 1 Nb and 1 In", "bonds_broken": "6 In–O", "bonds_made": "4 In–O and 1 Nb–O"}, "saddle": {"its_unstable_mode_moves_most": "O", "moving_O's_metals": "In at 2.08 Å (5 O), In at 2.26 Å (6 O), In at 2.37 Å (6 O), Nb at 2.55 Å (6 O)", "atoms_within_3.5_Å_of_the_moving_O_xyz": "O 0.00 0.00 0.00; In -0.46 -1.94 -0.61; In -2.08 0.82 0.30; In 0.92 2.17 -0.29; O -0.69 1.68 1.70; Nb 0.76 0.40 2.40; O 2.11 1.08 1.01; O -2.31 -1.35 0.30; O -1.06 2.57 -0.91; In 0.44 0.23 -3.12; O -0.63 -0.65 3.14; O -0.30 -1.83 -2.77; O 2.35 0.47 -2.31; O 1.37 -2.92 -0.94", "imaginary_wavenumber_cm⁻¹": 148}, "end": {"metals_about_the_emptied_site": "In3"}, "end_over_the_start_eV": {"r²SCAN": -1.27, "HSE06": -1.39, "DD-PBE0": -1.39, "HISS": -1.55, "HSE06, relaxed": -1.39}, "barrier_eV": {"r²SCAN": 1.03, "HSE06": 1.0, "DD-PBE0": 1.01, "HISS": 1.0, "HSE06, relaxed": 1.0}, "barrier's_range_across_methods": {"eV": 0.03, "percent_of_their_mean": 3}, "zero-point_change_eV": 0.0, "rates": {"100 °C": {"prefactor_THz": 23.0, "log10_of_the_rate_per_second": {"r²SCAN": -0.5, "HSE06": -0.1, "DD-PBE0": -0.2, "HISS": -0.1, "HSE06, relaxed": -0.1}, "range_in_decades": 0.4}, "250 °C": {"prefactor_THz": 26.0, "log10_of_the_rate_per_second": {"r²SCAN": 3.5, "HSE06": 3.8, "DD-PBE0": 3.7, "HISS": 3.8, "HSE06, relaxed": 3.8}, "range_in_decades": 0.3}, "400 °C": {"prefactor_THz": 27.0, "log10_of_the_rate_per_second": {"r²SCAN": 5.7, "HSE06": 5.9, "DD-PBE0": 5.9, "HISS": 6.0, "HSE06, relaxed": 6.0}, "range_in_decades": 0.2}}}]}, {"charge": "0", "start": {"vacant_O_site_in_the_perfect_film,_which_isn't_the_chosen_one": {"its_metals_(and_how_many_O_each_has)": "In at 2.07 Å (5 O), Nb at 2.08 Å (6 O), In at 2.13 Å (6 O)", "Bader_charge_e": -1.27, "electron's_potential_energy_over_the_mean_at_O_eV": 0.15}, "trapped_electrons": {"of_the_highest_filled_level": "In with 2 O has 37% (and gains 0.97 e)"}}, "search": "22 relaxations at neighbouring places, 24 NEBs and 20 saddles", "ionising": "It can give electrons to the conduction band. In r²SCAN the lowest such way found has its top 0.24 eV over the start. That is only an upper bound, and has no rate, since the band lies well over its true edge at this k-point. That way is lower than any hop that was found at this charge, so in r²SCAN it would probably ionise first.", "hops": [{"hop": "the vacancy moves", "saddles_on_the_way": 1, "film's_change": {"furthest_move": "O by 1.94 Å", "move_over_0.5_Å": "3 O and 3 In", "bonds_broken": "3 In–O", "bonds_made": "7 In–O and 1 Nb–O"}, "saddle": {"its_unstable_mode_moves_most": "O", "moving_O's_metals": "In at 2.08 Å (4 O), In at 2.26 Å (6 O), Nb at 2.36 Å (6 O), In at 2.44 Å (5 O)", "atoms_within_3.5_Å_of_the_moving_O_xyz": "O 0.00 0.00 0.00; In 1.31 -0.34 -1.58; In 0.59 -1.83 1.19; Nb -2.28 -0.59 0.11; In 0.10 1.79 1.65; O -1.40 -1.31 1.67; O -1.96 1.40 1.04; O 2.48 -1.35 -0.07; O -1.90 -1.71 -1.26; O 1.92 -0.94 2.51", "imaginary_wavenumber_cm⁻¹": 139}, "end": {"trapped_electrons": {"of_the_highest_filled_level": "In with 4 O has 25% (and gains 0.73 e), In with 4 O has 14% (and gains 0.41 e)", "closest_of_those_metals": "In–In at 2.94 Å, against 3.48 in the perfect film"}, "metals_about_the_emptied_site": "In3"}, "end_over_the_start_eV": {"r²SCAN": 0.59, "HSE06": 0.78, "DD-PBE0": 0.77, "HISS": 0.88}, "barrier_eV": {"r²SCAN": 0.98, "HSE06": 1.37, "DD-PBE0": 1.4, "HISS": 1.8}, "barrier's_range_across_methods": {"eV": 0.82, "percent_of_their_mean": 59}, "zero-point_change_eV": -0.1, "rates": {"100 °C": {"prefactor_THz": 45.0, "log10_of_the_rate_per_second": {"HSE06": -4.8, "DD-PBE0": -5.2, "HISS": -10.7}, "range_in_decades": 5.9}, "250 °C": {"prefactor_THz": 29.0, "log10_of_the_rate_per_second": {"HSE06": 0.3, "DD-PBE0": 0.0, "HISS": -3.9}, "range_in_decades": 4.2}, "400 °C": {"prefactor_THz": 24.0, "log10_of_the_rate_per_second": {"HSE06": 3.1, "DD-PBE0": 2.9, "HISS": -0.1}, "range_in_decades": 3.3}}, "notes": ["At the saddle, in r²SCAN, the highest filled level lies over the conduction edge or within 0.3 eV of it, so in a larger cell the band may take its electrons."]}], "notes": ["The search went on past any minimum in which its electrons stayed on the same two metals, or in the same lone pair of a Sn, Sb or Ge, and counted that as its own site.", "At the start, relaxing in HSE06 led to another structure, with a move of 0.8 Å, so that has no value."]}], "note_on_the_runs": "A run of rough relaxations has up to four, with the time of all and the steps of the longest.", "run_times": ["rough r²SCAN relaxations of a search, in our DFT code, 12 runs (159 atoms): 67 to 1,923 s each on 4 vCPUs (AMD EPYC, Intel Xeon).", "rough r²SCAN bands, with their saddles and descents, in our DFT code, 37 runs (159 atoms): 218 to 5,526 s each on 4 vCPUs (AMD EPYC, Intel Xeon).", "r²SCAN saddle search and single point, in our DFT code, 5 runs (159 atoms): 230 to 1,387 s each on 8 vCPUs (AMD EPYC, Intel Xeon).", "single points in HSE06, DD-PBE0, HISS, with the search for lower states, in our DFT code, 8 runs (159 atoms): 44 to 147 s each on one H100.", "HSE06 saddle search and single point, in our DFT code, 4 runs (159 atoms): 31 to 40 s each on one H100.", "r²SCAN relaxation and single point, in our DFT code, 4 runs (159 atoms): 200 to 811 s each on 8 vCPUs (AMD EPYC, Intel Xeon).", "HSE06 relaxation and single point, in our DFT code, 4 runs (159 atoms): 21 to 26 s each on one H100.", "the whole cell's rough r²SCAN force constants, by finite differences, in our DFT code, 6 runs (159 atoms): 160 to 182 s each on one H100."]}